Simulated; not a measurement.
{"film": "amorphous In–Zn oxide (In:Zn = 1:3)", "defect": "an oxygen vacancy", "series": "Oxygen vacancies in amorphous In–Zn oxide (In:Zn = 1:3), from site to site", "method": "Plane-wave PAW DFT in our DFT code, at the one k-point (¼, ¼, ¼) and at the film's own fixed lattice. r²SCAN found the structures, with the middle of a smooth cutoff at 330 eV in the searches and then at 540 eV. HSE06, DD-PBE0 and HISS are single points at those structures, at 510 eV. DD-PBE0 has 1/ε∞ = 0.252 of exact exchange, by the film's calculated ε∞, and HISS is a double range-separated hybrid. An even number of electrons was relaxed without spin, and then tested for a lower magnetic state in r²SCAN, but in the hybrids only at saddles with a narrow gap. \"HSE06, relaxed\" is no single point, but has each structure converged again in HSE06. At each charge DFT relaxed starting structures about the site, and for a full shell that stayed there a learned potential proposed more. The lowest form at the site was taken, which needn't be the lowest in the cell. Where hops were searched, it then settled, step by step, into any lower minimum that it reaches with its electrons kept, either over less than 0.2 eV or, if that minimum is no hop away, by a way no higher than its lowest hop. Values are for the settled form unless they say otherwise. A vacancy lies at that O site of the perfect film which is left over when all O are matched to those by the least movement, so it can move while trapped electrons stay on some of the same metals. An ionised one often settles at another site, and its main level then includes that move. Annealing, which wasn't done, would let an ionised one find lower sites and the glass close up further about it, and so raise its levels. A hop moves an O or H by over 1.5 Å to another site, or changes what an H is bonded to. It keeps any trapped electrons at every minimum and saddle on its way, and in r²SCAN has a barrier back of at least 0.15 eV. Its barrier is r²SCAN's highest saddle over the start, with no zero-point energy or correction for images. Where it has several, those within 0.1 eV of that one were tested too, and some lower ones, as where its prefactor is large. Its rate adds the waiting time over any of them that lengthens the wait by a quarter or more in some method. An untested one may still be the slowest. A rate is along that one way, and counts no time in any minimum but the start. A hop's end may fall further. A single hop may be undone, so these aren't the activation energies of diffusion. Climbing-image nudged elastic bands (NEBs) ran towards the likeliest neighbouring minima. A saddle was sought at each hump, and any that converged was relaxed down both sides, until saddles, or NEBs with no hump, joined the two ends, or a few rounds had run. The lowest hops found are given, with each sort of end in turn. Rates are from harmonic transition-state theory with quantum modes and no thermal expansion, times Skodje and Truhlar's tunnelling factor for a parabolic barrier. A prefactor is one saddle's rate divided by exp(−barrier/kT), so it includes the zero-point energy, which the barrier leaves out. Every method's rate has r²SCAN's prefactor, in which any other mode within 15 cm⁻¹ of zero counts as 15. The modes are the whole cell's, at the lower cutoff. Structures and charges are r²SCAN's. In, Ga and Zn count as bonded to O within 2.65, 2.35 and 2.5 Å, and to H within 2.45, 2.2 and 2.25. A bond to O is broken or made if it passes that by 0.15 Å on both sides. Coordinates are in Å from the O, the vacant site, the H or the middle of two H.", "film's_making": "The film is modelled by 7 cubic, periodic and stoichiometric cells of 153 atoms, with no surface and no hydrogen of their own. A learned potential cooled each from a melt, at 30 K/ps from 1,900 to 700 K, at no pressure. Most compositions were cooled more slowly, but those like this one then tend to crystallise. 3 more of this film's cells were dropped for beginning to crystallise. r²SCAN relaxed the cells to zero pressure, though a cube keeps a shear stress of about 1 GPa, and aged them: it put a vacancy (neutral, and +2) or a proton at each O, or a hydride beside each metal atom, relaxed, undid that and relaxed again, and kept any form that was over 0.04 eV lower with no O–O or metal–metal bond. A wider search can still find lower ones. A sputtered or ALD film isn't made so, and its structure may differ.", "known_errors": "At 34 sites r²SCAN's search was repeated with twice the effort and another seed. Of their 50 lowest barriers, 37 stayed within 0.05 eV. The rest moved by a median of 24%, and three several-fold, mostly as the defect began in another form. At the full cutoff and with opposite finite differences, 12 hops' r²SCAN prefactors moved by 0.08 of a decade (root mean square; 20%), but the harmonic approximation itself wasn't tested. Converged again in cells eight times as large, in r²SCAN at the lower cutoff, 61 barriers moved by 0.10 eV (root mean square; 12% of their mean), and most where the defect rearranges the film widely. Nine more had saddles whose filled level lay over r²SCAN's conduction edge or within 0.3 eV of it, and at least four of those ionised. Even with their electrons kept at the defect, the nine fell by 25% on average (17% in HSE06 at those structures), and two by over 75%. At the same structures, 31 r²SCAN barriers differed in VASP by 0.05 eV (root mean square; 6%). Against the RPA at the same structures, 36 barriers of defects with H were on average 12% lower in r²SCAN, and 7 to 8% in HSE06 and DD-PBE0, while HISS's scattered by 12%. For 24 of bare vacancies, the root mean square difference was 5% in HSE06 and DD-PBE0, 10% in r²SCAN and 14% in HISS. ", "lab_check": "We found no measured barrier or rate that is known to be this defect's, so these values are unchecked. Models of films' anneals and transistors' drift that were built on like calculations have missed their tests against measurements.", "cell": {"atoms": "In18 Zn54 O81", "side_Å": 12.35, "film's_density_g/cm³": 6.03}, "site": "cell 1, site 129 (In3Zn), an O that was chosen at random, apart from its cell's others", "charges": [{"charge": "+2", "start": {"vacant_O_site_in_the_perfect_film": {"its_metals_(and_how_many_O_each_has)": "Zn at 2.02 Å (4 O), In at 2.11 Å (5 O), In at 2.11 Å (6 O), In at 2.45 Å (6 O)", "Bader_charge_e": -1.28, "electron's_potential_energy_over_the_mean_at_O_eV": 0.07}}, "search": "12 relaxations at neighbouring places, 18 NEBs and 18 saddles, after pooling with another search in this cell", "hops": [{"hop": "the vacancy moves", "saddles_on_the_way": 2, "film's_change": {"furthest_move": "O by 1.81 Å", "move_over_0.5_Å": "4 O and 2 Zn", "bonds_broken": "6 Zn–O", "bonds_made": "1 In–O and 4 Zn–O"}, "saddle": {"its_unstable_mode_moves_most": "O", "moving_O's_metals": "Zn at 1.85 Å (4 O), Zn at 1.87 Å (3 O), Zn at 1.96 Å (4 O)", "atoms_within_3.5_Å_of_the_moving_O_xyz": "O 0.00 0.00 0.00; Zn 1.54 -0.77 0.69; Zn -1.56 1.00 0.22; Zn -0.23 -1.24 -1.50; Zn 1.06 2.50 0.10; O 1.57 -2.02 -1.03; O -0.76 2.56 0.93; O -1.04 0.15 -2.79; O -3.09 0.12 -0.46; O 1.11 -2.31 1.99; O 2.88 1.69 -0.52", "imaginary_wavenumber_cm⁻¹": 103}, "end": {"metals_about_the_emptied_site": "InZn3"}, "end_over_the_start_eV": {"r²SCAN": 0.19, "HSE06": 0.23, "DD-PBE0": 0.22, "HISS": 0.21}, "barrier_eV": {"r²SCAN": 0.55, "HSE06": 0.6, "DD-PBE0": 0.6, "HISS": 0.6, "HSE06, relaxed": 0.61}, "barrier's_range_across_methods": {"eV": 0.06, "percent_of_their_mean": 10}, "zero-point_change_eV": 0.01, "other_saddles_that_slow_it": [{"over_r²SCAN's_highest_eV": {"r²SCAN": -0.08, "HSE06": -0.08, "DD-PBE0": -0.08, "HISS": -0.05}, "imaginary_wavenumber_cm⁻¹": 67, "zero-point_change_eV": -0.01, "prefactor_THz": {"100 °C": 5.0, "250 °C": 5.2, "400 °C": 5.2}}], "rates": {"100 °C": {"prefactor_THz": 2.6, "log10_of_the_rate_per_second": {"r²SCAN": 5.0, "HSE06": 4.3, "DD-PBE0": 4.3, "HISS": 4.3, "HSE06, relaxed": 4.2}, "range_in_decades": 0.8}, "250 °C": {"prefactor_THz": 2.9, "log10_of_the_rate_per_second": {"r²SCAN": 7.1, "HSE06": 6.6, "DD-PBE0": 6.7, "HISS": 6.6, "HSE06, relaxed": 6.6}, "range_in_decades": 0.6}, "400 °C": {"prefactor_THz": 3.1, "log10_of_the_rate_per_second": {"r²SCAN": 8.3, "HSE06": 7.9, "DD-PBE0": 8.0, "HISS": 7.9, "HSE06, relaxed": 7.9}, "range_in_decades": 0.4}}, "notes": ["At the end, relaxing in HSE06 led to another structure, with a move of 0.8 Å, so that has no value.", "Its rates count the other saddle given too, while the barrier and the prefactor beside them are those of r²SCAN's highest alone. A height over it is from single points at both saddles, as the search left them, with spin tested only at a narrow gap. Relaxed HSE06 takes HSE06's."]}, {"hop": "the vacancy moves", "saddles_on_the_way": 2, "film's_change": {"furthest_move": "O by 1.93 Å", "move_over_0.5_Å": "7 O and 4 Zn", "bonds_broken": "1 In–O and 7 Zn–O", "bonds_made": "3 In–O and 4 Zn–O"}, "saddle": {"its_unstable_mode_moves_most": "O", "moving_O's_metals": "Zn at 2.02 Å (4 O), In at 2.08 Å (5 O), Zn at 2.23 Å (4 O), In at 2.32 Å (5 O)", "atoms_within_3.5_Å_of_the_moving_O_xyz": "O 0.00 0.00 0.00; Zn 0.91 0.13 -1.80; In -0.71 0.08 1.96; Zn -0.34 2.20 0.08; In 0.98 -2.08 0.28; Zn -2.13 -0.28 -1.56; O -1.88 1.86 -1.07; O 0.07 -1.91 2.12; O 1.94 -1.53 -1.46; O -0.65 0.23 -2.87; O 2.57 1.06 -1.51; O -0.79 2.41 1.96; Zn 2.91 1.43 0.47; O -2.75 0.28 2.07; O 2.93 0.08 1.90", "imaginary_wavenumber_cm⁻¹": 61}, "end": {"metals_about_the_emptied_site": "InZn3"}, "end_over_the_start_eV": {"r²SCAN": 0.41, "HSE06": 0.54, "DD-PBE0": 0.54, "HISS": 0.64, "HSE06, relaxed": 0.55}, "barrier_eV": {"r²SCAN": 0.9, "HSE06": 0.95, "DD-PBE0": 0.95, "HISS": 1.03, "HSE06, relaxed": 0.95}, "barrier's_range_across_methods": {"eV": 0.13, "percent_of_their_mean": 14}, "zero-point_change_eV": -0.05, "rates": {"100 °C": {"prefactor_THz": 210.0, "log10_of_the_rate_per_second": {"r²SCAN": 2.2, "HSE06": 1.5, "DD-PBE0": 1.5, "HISS": 0.4, "HSE06, relaxed": 1.4}, "range_in_decades": 1.8}, "250 °C": {"prefactor_THz": 190.0, "log10_of_the_rate_per_second": {"r²SCAN": 5.6, "HSE06": 5.2, "DD-PBE0": 5.1, "HISS": 4.4, "HSE06, relaxed": 5.1}, "range_in_decades": 1.3}, "400 °C": {"prefactor_THz": 180.0, "log10_of_the_rate_per_second": {"r²SCAN": 7.5, "HSE06": 7.2, "DD-PBE0": 7.1, "HISS": 6.5, "HSE06, relaxed": 7.1}, "range_in_decades": 1.0}}}, {"hop": "the vacancy moves", "saddles_on_the_way": 2, "film's_change": {"furthest_move": "O by 2.24 Å", "move_over_0.5_Å": "9 O and 6 Zn", "bonds_broken": "2 In–O and 9 Zn–O", "bonds_made": "3 In–O and 8 Zn–O"}, "saddle": {"its_unstable_mode_moves_most": "O", "moving_O's_metals": "Zn at 2.07 Å (4 O), In at 2.11 Å (5 O), Zn at 2.19 Å (4 O)", "atoms_within_3.5_Å_of_the_moving_O_xyz": "O 0.00 0.00 0.00; Zn -0.56 0.91 1.77; In 0.45 0.65 -1.95; Zn -2.12 0.15 -0.53; Zn -0.24 -2.21 -1.48; In 2.44 0.94 0.63; O -2.36 0.13 1.43; O -1.53 1.59 -1.87; O 2.53 0.19 -1.43; O -0.48 -1.01 -2.93; In 1.46 -2.63 1.11; O -0.38 2.94 1.28; Zn -2.00 -1.90 1.69; O 2.61 -0.98 1.68; O -0.20 -2.17 2.44; O 1.54 -2.72 -1.02; O 0.35 0.42 3.41", "imaginary_wavenumber_cm⁻¹": 106}, "end": {"metals_about_the_emptied_site": "InZn3"}, "end_over_the_start_eV": {"r²SCAN": 0.62, "HSE06": 0.62, "DD-PBE0": 0.63, "HISS": 0.63, "HSE06, relaxed": 0.63}, "barrier_eV": {"r²SCAN": 0.95, "HSE06": 1.03, "DD-PBE0": 1.04, "HISS": 1.19, "HSE06, relaxed": 1.04}, "barrier's_range_across_methods": {"eV": 0.24, "percent_of_their_mean": 23}, "zero-point_change_eV": -0.07, "rates": {"100 °C": {"prefactor_THz": 290.0, "log10_of_the_rate_per_second": {"r²SCAN": 1.6, "HSE06": 0.6, "DD-PBE0": 0.5, "HISS": -1.6, "HSE06, relaxed": 0.5}, "range_in_decades": 3.2}, "250 °C": {"prefactor_THz": 240.0, "log10_of_the_rate_per_second": {"r²SCAN": 5.2, "HSE06": 4.5, "DD-PBE0": 4.4, "HISS": 2.9, "HSE06, relaxed": 4.4}, "range_in_decades": 2.3}, "400 °C": {"prefactor_THz": 220.0, "log10_of_the_rate_per_second": {"r²SCAN": 7.2, "HSE06": 6.6, "DD-PBE0": 6.6, "HISS": 5.4, "HSE06, relaxed": 6.6}, "range_in_decades": 1.8}}}, {"hop": "the vacancy moves", "saddles_on_the_way": 2, "film's_change": {"furthest_move": "O by 3.42 Å", "move_over_0.5_Å": "8 O and 8 Zn", "bonds_broken": "2 In–O and 9 Zn–O", "bonds_made": "4 In–O and 6 Zn–O"}, "saddle": {"its_unstable_mode_moves_most": "O", "moving_O's_metals": "Zn at 1.85 Å (3 O), Zn at 1.86 Å (3 O), In at 2.18 Å (6 O)", "atoms_within_3.5_Å_of_the_moving_O_xyz": "O 0.00 0.00 0.00; Zn -0.92 -1.33 -0.90; Zn 0.71 0.26 1.70; In -0.04 2.01 -0.83; O 0.96 2.19 1.07; O -0.18 0.75 -2.59; O 0.33 -2.74 -0.28; In 1.47 -0.45 -2.35; O -2.10 2.20 -0.49", "imaginary_wavenumber_cm⁻¹": 78}, "end": {"metals_about_the_emptied_site": "InZn3"}, "end_over_the_start_eV": {"r²SCAN": 0.59, "HSE06": 0.52, "DD-PBE0": 0.52, "HISS": 0.35, "HSE06, relaxed": 0.53}, "barrier_eV": {"r²SCAN": 1.06, "HSE06": 1.03, "DD-PBE0": 1.03, "HISS": 0.92, "HSE06, relaxed": 1.03}, "barrier's_range_across_methods": {"eV": 0.14, "percent_of_their_mean": 14}, "zero-point_change_eV": 0.04, "rates": {"100 °C": {"prefactor_THz": 1.9, "log10_of_the_rate_per_second": {"r²SCAN": -2.1, "HSE06": -1.6, "DD-PBE0": -1.6, "HISS": -0.2, "HSE06, relaxed": -1.6}, "range_in_decades": 1.9}, "250 °C": {"prefactor_THz": 2.5, "log10_of_the_rate_per_second": {"r²SCAN": 2.2, "HSE06": 2.5, "DD-PBE0": 2.5, "HISS": 3.5, "HSE06, relaxed": 2.5}, "range_in_decades": 1.4}, "400 °C": {"prefactor_THz": 2.8, "log10_of_the_rate_per_second": {"r²SCAN": 4.5, "HSE06": 4.7, "DD-PBE0": 4.7, "HISS": 5.5, "HSE06, relaxed": 4.7}, "range_in_decades": 1.1}}}]}, {"charge": "0", "start": {"vacant_O_site_in_the_perfect_film": {"its_metals_(and_how_many_O_each_has)": "Zn at 2.02 Å (4 O), In at 2.11 Å (5 O), In at 2.11 Å (6 O), In at 2.45 Å (6 O)", "Bader_charge_e": -1.28, "electron's_potential_energy_over_the_mean_at_O_eV": 0.07}, "trapped_electrons": {"of_the_highest_filled_level": "In with 4 O has 15% (and gains 0.50 e), In with 5 O has 13% (and gains 0.43 e)", "closest_of_those_metals": "In–In at 3.02 Å, against 3.27 in the perfect film"}}, "search": "13 relaxations at neighbouring places, 11 NEBs and 12 saddles", "ionising": "It can give electrons to the conduction band. In r²SCAN the lowest such way found has its top 0.02 eV over the start. That is only an upper bound, and has no rate, since the band lies well over its true edge at this k-point.", "hops": "None with a converged saddle and its electrons trapped all the way was found within about 3.5 eV, which doesn't show that there is none."}], "note_on_the_runs": "A run of rough relaxations has up to four, with the time of all and the steps of the longest.", "run_times": ["rough r²SCAN relaxations of a search, in our DFT code, 7 runs (152 atoms): 36 to 356 s each on 8 vCPUs (AMD EPYC).", "rough r²SCAN bands, with their saddles and descents, in our DFT code, 29 runs (152 atoms): 117 to 1,707 s each on 8 vCPUs (AMD EPYC, Intel Xeon).", "a rough r²SCAN saddle and its descents, in our DFT code, 2 runs (152 atoms): 282 to 342 s each on 4 vCPUs (AMD EPYC 9755).", "r²SCAN saddle search and single point, in our DFT code, 5 runs (152 atoms): 237 to 394 s each on 8 vCPUs (AMD EPYC, AMD EPYC 9755, Intel Xeon).", "single points in HSE06, DD-PBE0, HISS, with the search for lower states, in our DFT code, 2 runs (152 atoms): 34 s each on one H100.", "HSE06 saddle search and single point, in our DFT code (152 atoms): 25 s on one H100.", "r²SCAN relaxation and single point, in our DFT code, 4 runs (152 atoms): 174 to 228 s each on 8 vCPUs (AMD EPYC, Intel Xeon).", "HSE06 relaxation and single point, in our DFT code (152 atoms): 21 s on one H100.", "the whole cell's rough r²SCAN force constants, by finite differences, in our DFT code, 4 runs (152 atoms): 127 to 151 s each on one H200.", "the whole cell's rough r²SCAN force constants, by finite differences, in our DFT code, 2 runs (152 atoms): 135 to 153 s each on one H100.", "single points in HSE06, DD-PBE0, HISS, with the search for lower states, in our DFT code, 6 runs (152 atoms): 32 to 43 s each on one H200.", "HSE06 saddle search and single point, in our DFT code, 3 runs (152 atoms): 24 to 34 s each on one H200.", "HSE06 relaxation and single point, in our DFT code, 3 runs (152 atoms): 20 to 30 s each on one H200.", "single points in r²SCAN, HSE06, DD-PBE0, HISS, with the search for lower states, in our DFT code, 2 runs (152 atoms): 36 s each on one H100."]}